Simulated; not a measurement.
{"series": "Diffusion of O as an interstitial along grain boundaries of CoSi2 (fluorite)", "what_changes": "the boundary", "about": "These values are gathered from the members' own records, and the series may have further members that aren't given here. A pair of members is compared in the methods that have both. The methods disagree on it if two put it in opposite orders, each by more than any stated margin, and it's otherwise too close to tell if one is within that margin. Signs are counted likewise. A percentage is null where the mean size is within the margin. Agreement between methods doesn't show that they're right.", "quantities": [{"quantity": "migration barrier in the easiest direction, in eV", "methods_and_checks": ["r²SCAN forms and saddles in the DFT code, from a learned potential's search, with the other methods as single points on those structures, scaled to their own lattices. They're at 0 K, with one defect in a small periodic cell. Each migration barrier counts from the lowest state in its own cell, so a boundary that binds the mover can have a higher one than the crystal and still carry more. A migration barrier leaves out the cost of forming the defect. Antisites weren't sought beside a guest, while one of the host's own defects stands for any small group that was found with that atom less or more. Too few measurements could be compared to pass or fail our migration barriers in conducting compounds. The mean error of r²SCAN was 1.56 eV for 3 loosely measured activation energies of guests in films of TiN (205% of their size, with all of ours too high). Such measurements disagree widely, and a film may have open gaps between its grains. "], "members": [{"member": "Σ3 (112)[1-10] symmetric tilt boundary", "r²SCAN": 0.7, "PBEsol": 0.73, "RPBE": 0.68}, {"member": "Σ9 (221)[1-10] symmetric tilt boundary", "r²SCAN": 1.07, "PBEsol": 0.89, "RPBE": 0.99}, {"member": "Σ11 (113)[1-10] symmetric tilt boundary", "note": "For O as an interstitial, at the boundary: its lowest form also has Co of the clean cell over 0.7 Å from any site, as when the guest pushes an atom aside or takes its place. The relaxed hops of its routes don't pass that form, so its barriers assume equilibrium between the forms, and leaving it may take more.", "r²SCAN": 1.75, "PBEsol": 1.67, "RPBE": 1.59}, {"member": "Σ5 (310)[001] symmetric tilt boundary", "r²SCAN": 1.45, "PBEsol": 1.36, "RPBE": 1.41}], "agreement": {"margin": 0.05, "all methods": {"on_each_member's_sign": {"agree": 4, "disagree": 0}, "on_each_pair's_order": {"agree": 6, "disagree": 0}}, "PBEsol against r²SCAN": {"on_each_member's_sign": {"agree": 4, "disagree": 0}, "on_each_pair's_order": {"agree": 6, "disagree": 0}, "mean_difference": -0.08, "mean_absolute_difference_as_percent_of_the_mean_size": 7.6, "mean_absolute_difference_in_changes_between_members_as_percent_of_their_mean_size": 18.1}, "RPBE against r²SCAN": {"on_each_member's_sign": {"agree": 4, "disagree": 0}, "on_each_pair's_order": {"agree": 6, "disagree": 0}, "mean_difference": -0.075, "mean_absolute_difference_as_percent_of_the_mean_size": 6.0, "mean_absolute_difference_in_changes_between_members_as_percent_of_their_mean_size": 13.0}}}, {"quantity": "segregation energy of the lowest state, in eV (negative where it's bound)", "methods_and_checks": ["r²SCAN forms and saddles in the DFT code, from a learned potential's search, with the other methods as single points on those structures, scaled to their own lattices. They're at 0 K, with one defect in a small periodic cell. Each migration barrier counts from the lowest state in its own cell, so a boundary that binds the mover can have a higher one than the crystal and still carry more. A migration barrier leaves out the cost of forming the defect. Antisites weren't sought beside a guest, while one of the host's own defects stands for any small group that was found with that atom less or more. Too few measurements could be compared to pass or fail our migration barriers in conducting compounds. The mean error of r²SCAN was 1.56 eV for 3 loosely measured activation energies of guests in films of TiN (205% of their size, with all of ours too high). Such measurements disagree widely, and a film may have open gaps between its grains. "], "members": [{"member": "Σ3 (112)[1-10] symmetric tilt boundary", "r²SCAN": -1.28, "PBEsol": -1.47, "RPBE": -1.29}, {"member": "Σ9 (221)[1-10] symmetric tilt boundary", "r²SCAN": -1.18, "PBEsol": -1.23, "RPBE": -1.25}, {"member": "Σ11 (113)[1-10] symmetric tilt boundary", "note": "For O as an interstitial, at the boundary: its lowest form also has Co of the clean cell over 0.7 Å from any site, as when the guest pushes an atom aside or takes its place. The relaxed hops of its routes don't pass that form, so its barriers assume equilibrium between the forms, and leaving it may take more.", "r²SCAN": -1.24, "PBEsol": -1.35, "RPBE": -1.19}, {"member": "Σ5 (310)[001] symmetric tilt boundary", "r²SCAN": -1.5, "PBEsol": -1.54, "RPBE": -1.52}], "agreement": {"margin": 0.05, "all methods": {"on_each_member's_sign": {"agree": 4, "disagree": 0}, "on_each_pair's_order": {"agree": 3, "disagree": 1, "too_close_to_tell": 2}}, "PBEsol against r²SCAN": {"on_each_member's_sign": {"agree": 4, "disagree": 0}, "on_each_pair's_order": {"agree": 5, "disagree": 0, "too_close_to_tell": 1}, "mean_difference": -0.0975, "mean_absolute_difference_as_percent_of_the_mean_size": 7.5, "mean_absolute_difference_in_changes_between_members_as_percent_of_their_mean_size": 51.0}, "RPBE against r²SCAN": {"on_each_member's_sign": {"agree": 4, "disagree": 0}, "on_each_pair's_order": {"agree": 3, "disagree": 1, "too_close_to_tell": 2}, "mean_difference": -0.0125, "mean_absolute_difference_as_percent_of_the_mean_size": 2.9, "mean_absolute_difference_in_changes_between_members_as_percent_of_their_mean_size": 37.0}}}, {"quantity": "migration barrier in the easiest direction less the perfect crystal's, in eV", "methods_and_checks": ["r²SCAN forms and saddles in the DFT code, from a learned potential's search, with the other methods as single points on those structures, scaled to their own lattices. They're at 0 K, with one defect in a small periodic cell. Each migration barrier counts from the lowest state in its own cell, so a boundary that binds the mover can have a higher one than the crystal and still carry more. A migration barrier leaves out the cost of forming the defect. Antisites weren't sought beside a guest, while one of the host's own defects stands for any small group that was found with that atom less or more. Too few measurements could be compared to pass or fail our migration barriers in conducting compounds. The mean error of r²SCAN was 1.56 eV for 3 loosely measured activation energies of guests in films of TiN (205% of their size, with all of ours too high). Such measurements disagree widely, and a film may have open gaps between its grains. "], "members": [{"member": "Σ3 (112)[1-10] symmetric tilt boundary", "r²SCAN": -0.45, "PBEsol": -0.16, "RPBE": -0.2}, {"member": "Σ9 (221)[1-10] symmetric tilt boundary", "r²SCAN": -0.09, "PBEsol": 0.0, "RPBE": 0.11}, {"member": "Σ11 (113)[1-10] symmetric tilt boundary", "note": "For O as an interstitial, at the boundary: its lowest form also has Co of the clean cell over 0.7 Å from any site, as when the guest pushes an atom aside or takes its place. The relaxed hops of its routes don't pass that form, so its barriers assume equilibrium between the forms, and leaving it may take more.", "r²SCAN": 0.6, "PBEsol": 0.78, "RPBE": 0.7}, {"member": "Σ5 (310)[001] symmetric tilt boundary", "r²SCAN": 0.29, "PBEsol": 0.47, "RPBE": 0.53}], "agreement": {"margin": 0.05, "all methods": {"on_each_member's_sign": {"agree": 3, "disagree": 1}, "on_each_pair's_order": {"agree": 6, "disagree": 0}}, "PBEsol against r²SCAN": {"on_each_member's_sign": {"agree": 3, "disagree": 0, "too_close_to_tell": 1}, "on_each_pair's_order": {"agree": 6, "disagree": 0}, "mean_difference": 0.185, "mean_absolute_difference_as_percent_of_the_mean_size": 51.7, "mean_absolute_difference_in_changes_between_members_as_percent_of_their_mean_size": 17.0}, "RPBE against r²SCAN": {"on_each_member's_sign": {"agree": 3, "disagree": 1}, "on_each_pair's_order": {"agree": 6, "disagree": 0}, "mean_difference": 0.198, "mean_absolute_difference_as_percent_of_the_mean_size": 55.2, "mean_absolute_difference_in_changes_between_members_as_percent_of_their_mean_size": 13.9}}}, {"quantity": "activation energy of that mover's dilute flux in the easiest direction less the perfect crystal's, in eV (with the segregation energy counted)", "methods_and_checks": ["r²SCAN forms and saddles in the DFT code, from a learned potential's search, with the other methods as single points on those structures, scaled to their own lattices. They're at 0 K, with one defect in a small periodic cell. Each migration barrier counts from the lowest state in its own cell, so a boundary that binds the mover can have a higher one than the crystal and still carry more. A migration barrier leaves out the cost of forming the defect. Antisites weren't sought beside a guest, while one of the host's own defects stands for any small group that was found with that atom less or more. Too few measurements could be compared to pass or fail our migration barriers in conducting compounds. The mean error of r²SCAN was 1.56 eV for 3 loosely measured activation energies of guests in films of TiN (205% of their size, with all of ours too high). Such measurements disagree widely, and a film may have open gaps between its grains. "], "members": [{"member": "Σ3 (112)[1-10] symmetric tilt boundary", "r²SCAN": -1.73, "PBEsol": -1.63, "RPBE": -1.5}, {"member": "Σ9 (221)[1-10] symmetric tilt boundary", "r²SCAN": -1.26, "PBEsol": -1.23, "RPBE": -1.15}, {"member": "Σ11 (113)[1-10] symmetric tilt boundary", "note": "For O as an interstitial, at the boundary: its lowest form also has Co of the clean cell over 0.7 Å from any site, as when the guest pushes an atom aside or takes its place. The relaxed hops of its routes don't pass that form, so its barriers assume equilibrium between the forms, and leaving it may take more.", "r²SCAN": -0.64, "PBEsol": -0.56, "RPBE": -0.49}, {"member": "Σ5 (310)[001] symmetric tilt boundary", "r²SCAN": -1.21, "PBEsol": -1.07, "RPBE": -0.99}], "agreement": {"margin": 0.05, "all methods": {"on_each_member's_sign": {"agree": 4, "disagree": 0}, "on_each_pair's_order": {"agree": 5, "disagree": 0, "too_close_to_tell": 1}}, "PBEsol against r²SCAN": {"on_each_member's_sign": {"agree": 4, "disagree": 0}, "on_each_pair's_order": {"agree": 5, "disagree": 0, "too_close_to_tell": 1}, "mean_difference": 0.0875, "mean_absolute_difference_as_percent_of_the_mean_size": 7.2, "mean_absolute_difference_in_changes_between_members_as_percent_of_their_mean_size": 10.5}, "RPBE against r²SCAN": {"on_each_member's_sign": {"agree": 4, "disagree": 0}, "on_each_pair's_order": {"agree": 5, "disagree": 0, "too_close_to_tell": 1}, "mean_difference": 0.178, "mean_absolute_difference_as_percent_of_the_mean_size": 14.7, "mean_absolute_difference_in_changes_between_members_as_percent_of_their_mean_size": 13.0}}}]}